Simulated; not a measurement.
{"formula": "Sr2As6O11", "space_group": "P1", "property": "Raman spectrum", "method": {"name": "harmonic modes at Γ, from force constants, Born charges and Raman tensors by perturbation theory in r²SCAN, with Placzek's formula for a powder's areas at 532 nm and 300 K, off resonance", "program": "The DFT code, with our own scripts for the modes, their symmetries and their areas", "known_error": "In our tests on 40 insulators, half of 110 measured Raman lines were met within 1.4%, and nine in ten within 7%; the line of largest area was the one that is measured strongest in 8 of 10 crystals (whose spectra we took from memory), and no efficiency was set against a measured one."}, "notes": ["Strongest means of largest area. Widths aren't calculated, and a narrow line may stand taller.", "Only a few kinds of bond are examined in naming a mode's motion, so it may also stretch others.", "Stability away from Γ wasn't calculated.", "The remaining notes are on the crystal's structure and ground state.", "The gap in r²SCAN is typically 20 to 30% too narrow, by our tests."], "caution": "Some of these results are doubtful; see the notes after them.", "values": {"lines_allowed_by_symmetry": 54, "strongest_line_cm-1": 576, "strongest_line_percent_of_area": 7, "strongest_line_efficiency_1e-9_per_cm_per_sr": 87, "total_efficiency_1e-9_per_cm_per_sr": 1200, "lines": [{"frequency_cm-1": 51, "symmetry": "A", "area_percent_of_strongest": 12, "kinetic_energy_and_motion": "As 50%, O 25%, Sr 25%"}, {"frequency_cm-1": 57, "symmetry": "A", "area_percent_of_strongest": 25, "kinetic_energy_and_motion": "As 62%, O 29%"}, {"frequency_cm-1": 68, "symmetry": "A", "area_percent_of_strongest": 32, "kinetic_energy_and_motion": "As 48%, O 30%, Sr 22%"}, {"frequency_cm-1": 75, "symmetry": "A", "area_percent_of_strongest": 80, "kinetic_energy_and_motion": "As 44%, O 43%"}, {"frequency_cm-1": 89, "symmetry": "A", "area_percent_of_strongest": 12, "kinetic_energy_and_motion": "Sr 57%, As 31%"}, {"frequency_cm-1": 93, "symmetry": "A", "area_percent_of_strongest": 13, "kinetic_energy_and_motion": "Sr 54%, As 33%"}, {"frequency_cm-1": 95, "symmetry": "A", "area_percent_of_strongest": 10, "kinetic_energy_and_motion": "As 40%, Sr 39%, O 21%"}, {"frequency_cm-1": 100, "symmetry": "A", "area_percent_of_strongest": 20, "kinetic_energy_and_motion": "As 50%, Sr 29%, O 21%"}, {"frequency_cm-1": 107, "symmetry": "A", "area_percent_of_strongest": 23, "kinetic_energy_and_motion": "As 62%, O 31%"}, {"frequency_cm-1": 112, "symmetry": "A", "area_percent_of_strongest": 24, "kinetic_energy_and_motion": "As 38%, Sr 35%, O 27%"}, {"frequency_cm-1": 120, "symmetry": "A", "area_percent_of_strongest": 34, "kinetic_energy_and_motion": "As 40%, O 36%, Sr 24%"}, {"frequency_cm-1": 125, "symmetry": "A", "area_percent_of_strongest": 58, "kinetic_energy_and_motion": "O 37%, As 34%, Sr 28%"}, {"frequency_cm-1": 129, "symmetry": "A", "area_percent_of_strongest": 10, "kinetic_energy_and_motion": "As 39%, O 31%, Sr 30%"}, {"frequency_cm-1": 139, "symmetry": "A", "area_percent_of_strongest": 18, "kinetic_energy_and_motion": "O 54%, As 43%"}, {"frequency_cm-1": 144, "symmetry": "A", "area_percent_of_strongest": 6, "kinetic_energy_and_motion": "As 41%, O 32%, Sr 27%"}, {"frequency_cm-1": 149, "symmetry": "A", "area_percent_of_strongest": 9, "kinetic_energy_and_motion": "Sr 47%, As 32%, O 22%"}, {"frequency_cm-1": 159, "symmetry": "A", "area_percent_of_strongest": 12, "kinetic_energy_and_motion": "As 51%, O 29%, Sr 20%"}, {"frequency_cm-1": 167, "symmetry": "A", "area_percent_of_strongest": 6, "kinetic_energy_and_motion": "As 46%, O 42%"}, {"frequency_cm-1": 171, "symmetry": "A", "area_percent_of_strongest": 6, "kinetic_energy_and_motion": "As 51%, O 44%"}, {"frequency_cm-1": 180, "symmetry": "A", "area_percent_of_strongest": 8, "kinetic_energy_and_motion": "O 51%, As 38%"}, {"frequency_cm-1": 184, "symmetry": "A", "area_percent_of_strongest": 23, "kinetic_energy_and_motion": "As 45%, O 35%, Sr 20%"}, {"frequency_cm-1": 195, "symmetry": "A", "area_percent_of_strongest": 23, "kinetic_energy_and_motion": "As 55%, O 43%"}, {"frequency_cm-1": 208, "symmetry": "A", "area_percent_of_strongest": 6, "kinetic_energy_and_motion": "O 55%, As 42%"}, {"frequency_cm-1": 212, "symmetry": "A", "area_percent_of_strongest": 39, "kinetic_energy_and_motion": "O 64%, As 32%"}, {"frequency_cm-1": 240, "symmetry": "A", "area_percent_of_strongest": 22, "kinetic_energy_and_motion": "O 57%, As 42%"}, {"frequency_cm-1": 248, "symmetry": "A", "area_percent_of_strongest": 19, "kinetic_energy_and_motion": "O 73%, As 26%"}, {"frequency_cm-1": 278, "symmetry": "A", "area_percent_of_strongest": 7, "kinetic_energy_and_motion": "O 73%, As 27%"}, {"frequency_cm-1": 284, "symmetry": "A", "area_percent_of_strongest": 13, "kinetic_energy_and_motion": "O 73%, As 26%"}, {"frequency_cm-1": 291, "symmetry": "A", "area_percent_of_strongest": 29, "kinetic_energy_and_motion": "O 60%, As 39%"}, {"frequency_cm-1": 309, "symmetry": "A", "area_percent_of_strongest": 34, "kinetic_energy_and_motion": "O 62%, As 38%"}, {"frequency_cm-1": 310, "symmetry": "A", "area_percent_of_strongest": 17, "kinetic_energy_and_motion": "O 74%, As 25%"}, {"frequency_cm-1": 318, "symmetry": "A", "area_percent_of_strongest": 32, "kinetic_energy_and_motion": "O 85%, As 15%"}, {"frequency_cm-1": 347, "symmetry": "A", "area_percent_of_strongest": 3, "kinetic_energy_and_motion": "O 61%, As 39%"}, {"frequency_cm-1": 355, "symmetry": "A", "area_percent_of_strongest": 6, "kinetic_energy_and_motion": "O 78%, As 22%"}, {"frequency_cm-1": 364, "symmetry": "A", "area_percent_of_strongest": 7, "kinetic_energy_and_motion": "O 83%, As 16%"}, {"frequency_cm-1": 375, "symmetry": "A", "area_percent_of_strongest": 5, "kinetic_energy_and_motion": "O 93%"}, {"frequency_cm-1": 442, "symmetry": "A", "area_percent_of_strongest": 11, "kinetic_energy_and_motion": "O 85%; stretches As–O"}, {"frequency_cm-1": 462, "symmetry": "A", "area_percent_of_strongest": 12, "kinetic_energy_and_motion": "O 86%; stretches As–O"}, {"frequency_cm-1": 501, "symmetry": "A", "area_percent_of_strongest": 27, "kinetic_energy_and_motion": "O 82%, As 18%; stretches As–O"}, {"frequency_cm-1": 503, "symmetry": "A", "area_percent_of_strongest": 18, "kinetic_energy_and_motion": "O 84%, As 16%; stretches As–O"}, {"frequency_cm-1": 519, "symmetry": "A", "area_percent_of_strongest": 17, "kinetic_energy_and_motion": "O 84%, As 16%; stretches As–O"}, {"frequency_cm-1": 560, "symmetry": "A", "area_percent_of_strongest": 5, "kinetic_energy_and_motion": "O 83%, As 17%; stretches As–O"}, {"frequency_cm-1": 568, "symmetry": "A", "area_percent_of_strongest": 18, "kinetic_energy_and_motion": "O 80%, As 20%; stretches As–O"}, {"frequency_cm-1": 576, "symmetry": "A", "area_percent_of_strongest": 100, "kinetic_energy_and_motion": "O 83%, As 17%; stretches As–O"}, {"frequency_cm-1": 580, "symmetry": "A", "area_percent_of_strongest": 87, "kinetic_energy_and_motion": "O 83%, As 17%; stretches As–O"}, {"frequency_cm-1": 600, "symmetry": "A", "area_percent_of_strongest": 3, "kinetic_energy_and_motion": "O 89%; stretches As–O"}, {"frequency_cm-1": 638, "symmetry": "A", "area_percent_of_strongest": 15, "kinetic_energy_and_motion": "O 87%; stretches As–O"}, {"frequency_cm-1": 648, "symmetry": "A", "area_percent_of_strongest": 12, "kinetic_energy_and_motion": "O 85%; stretches As–O"}, {"frequency_cm-1": 735, "symmetry": "A", "area_percent_of_strongest": 85, "kinetic_energy_and_motion": "O 90%; stretches As–O"}, {"frequency_cm-1": 747, "symmetry": "A", "area_percent_of_strongest": 38, "kinetic_energy_and_motion": "O 90%; stretches As–O"}, {"frequency_cm-1": 808, "symmetry": "A", "area_percent_of_strongest": 42, "kinetic_energy_and_motion": "O 87%; stretches As–O"}, {"frequency_cm-1": 818, "symmetry": "A", "area_percent_of_strongest": 25, "kinetic_energy_and_motion": "O 85%; stretches As–O"}, {"frequency_cm-1": 846, "symmetry": "A", "area_percent_of_strongest": 85, "kinetic_energy_and_motion": "O 85%, As 15%; stretches As–O"}, {"frequency_cm-1": 858, "symmetry": "A", "area_percent_of_strongest": 54, "kinetic_energy_and_motion": "O 85%, As 15%; stretches As–O"}], "optical_modes_by_where_symmetry_allows_them": {"Raman and infrared": "54A"}, "mean_electronic_permittivity": 3.67}, "structure": {"cell": {"a": 5.206, "b": 6.895, "c": 8.998, "alpha": 70.06, "beta": 84.93, "gamma": 82.23}, "sites": [["Sr", "1a", 0, 0, 0], ["Sr", "1a", 0.4536, 0.6241, 0.8458], ["As", "1a", 0.0386, 0.9151, 0.5452], ["As", "1a", 0.4752, 0.7053, 0.3458], ["As", "1a", 0.4963, 0.1886, 0.2569], ["As", "1a", 0.5069, 0.1588, 0.7162], ["As", "1a", 0.9704, 0.4447, 0.1708], ["As", "1a", 0.979, 0.4305, 0.6253], ["O", "1a", 0.0127, 0.6357, 0.9973], ["O", "1a", 0.1131, 0.9737, 0.7042], ["O", "1a", 0.2036, 0.7481, 0.2474], ["O", "1a", 0.2275, 0.2472, 0.1308], ["O", "1a", 0.233, 0.3357, 0.7656], ["O", "1a", 0.3563, 0.773, 0.5235], ["O", "1a", 0.5166, 0.9645, 0.893], ["O", "1a", 0.6258, 0.9482, 0.2361], ["O", "1a", 0.7089, 0.3353, 0.1018], ["O", "1a", 0.7331, 0.3168, 0.7689], ["O", "1a", 0.8899, 0.6741, 0.6577]], "relaxed_in": "r²SCAN", "starting_structure": "a guess, made by putting other elements into another crystal's structure, and relaxing or resizing it with learned potentials"}, "ground_state": {"method": "r²SCAN", "program": "dft", "energy_above_hull_meV_per_atom": 5, "magnetic_order": "none"}, "notes_on_the_results": {"notes": ["The line at 580 cm⁻¹ is 87% as strong as the strongest, so a small error could make them change places.", "In the vibration at 576 cm⁻¹, with the largest move of an atom taken as 0.1 Å, the first-order changes of length include −0.08 to +0.09 Å for As–O (1.67 to 1.90 Å long, and changing most at 1.79) and −0.08 to +0.02 Å for Sr–O (2.51 to 2.95 Å long, and changing most at 2.78).", "For the three strongest lines, the sites with at least 15% of the kinetic energy are: O9 (25%), O4 (19%) and O11 (16%) in the A line at 576 cm⁻¹; O4 (35%) and O9 (29%) in the A line at 580 cm⁻¹; O8 (35%), O9 (25%) and O4 (25%) in the A line at 735 cm⁻¹. An element's sites are numbered in the structure's order.", "Polar modes are given at their transverse frequencies, with only the Raman area that is scattered within about 15 cm⁻¹ of those. Their longitudinal and oblique waves scatter at other frequencies, up to 876 cm⁻¹, and are left out of the lines, the total and the shares."]}, "run_times": {"this_property": ["r²SCAN DFPT Γ-point phonons, permittivity and Born charges with their ground state (19 atoms, 36 k-points, further k-points of its own for the field's response): 56 s on 16 vCPUs (AMD EPYC).", "r²SCAN DFPT Raman tensors and χ⁽²⁾ with their ground state (19 atoms, 18 k-points, 36-point k-mesh for the density and further k-points of its own for the field's response): 2.7 min on 16 vCPUs (Intel Xeon).", "Together these used 58 vCPU-minutes."]}}